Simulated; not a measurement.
{"material": "R-3m AgScO₂(01-12) on Pc Ag₂ZnSiS₄(010)", "family": "junctions of semiconductors and insulators", "design": {"substrate": "Ag2ZnSiS4", "film": "AgScO2", "fit": 1}, "method": "One abrupt interface between two stoichiometric slabs in vacuum, at 0 K, with the film strained to the substrate. Indices are on the axes of each space group's standard setting. Each crystal was relaxed beforehand in r²SCAN+rVV10 in VASP. The learned potential PET-MAD ranked its faces and endings, and with D3 chose the arrangement, and but for magnetic metals and some other magnets set the film's thinning and inner displacements and each slab's far face, which DFT holds as they are. r²SCAN+rVV10 in our DFT code (PAW, 480 eV, dipole correction) relaxed up to 6 Å on each side of the interface, and the same atoms of each slab alone, for up to three pairs of endings. The values are those of the pair with the highest work of separation less the cost of its two cuts, which is the potential's less what the bare slabs gain in DFT. Band edges are those of the unstrained bulk crystals in HSE06, plus any spin–orbit shift from r²SCAN in VASP, lined up by the atoms' potentials in each slab's middle, and followed to the interface along any field there.", "check_against_measurements": {"summary": "The valence offsets were compared with published measurements on 103 pairs, whatever face was measured, and the conduction offsets on 40, many of them derived from measured gaps. They were 0.91 and 0.93 eV off (root mean square). Half of the valence offsets were within 0.38 eV, but 19 missed by over 1 eV, and the worst by 3.9 eV. Sorted afterwards, those with a face that is said to be made neutral by a partly filled plane, or with a warning of a field, did no better than predicting no change, and those with a gap of over 6 eV were about 1.2 eV off. The work and the dipole are unchecked. About a fifth of the library was added after this comparison: most of its magnets, ordered alloys and semimetals, every crystal of over 24 atoms, and those with Pr, Nd or a noble gas.", "properties": {"valence offset": {"bar": "missed, with a mean error in a change of 0.92 eV, against a bar of 0.35 and 1.76 for predicting no change", "least_change_taken_as_resolved": "0.95 eV"}, "conduction offset": {"bar": "missed, with a mean error in a change of 0.70 eV, against a bar of 0.35 and 1.42 for predicting no change", "least_change_taken_as_resolved": "0.95 eV"}}}, "known_limit": "Our DFT code often warns that a k-mesh, which is shifted off Γ, lacks the crystal's symmetry. For 107 bulk crystals with that warning, the HSE06 gaps were within 0.1 eV of VASP's. Its effect on the slabs is untested.", "warnings": ["Nothing tests how far the two crystals would react in time, or whether this interface could be grown. Other faces, endings or oxygen contents can give very different values."], "substrate": {"formula": "Ag2ZnSiS4", "space_group": "Pc", "lattice_lengths_A": [6.402, 6.529, 10.095], "face": "(010)", "cells_in_the_ending": 1, "outer_planes_before_relaxing": "AgZnS₂, SiS at 1.0 Å, AgS at 1.3 Å", "on_the_relaxed_bare_face": "each element's outermost atom lies at a depth of 0.0 Å for S, 0.9 Å for Ag, 1.1 Å for Zn and 1.1 Å for Si", "hse06_gap_eV": 2.98, "r2scan_rvv10_gap_without_spin_orbit_coupling_eV": 2.24, "spin_orbit_coupling_included": true, "bare_ionisation_energy_eV": 6.68, "bare_electron_affinity_eV": 3.7}, "film": {"formula": "AgScO2", "space_group": "R-3m", "lattice_lengths_A": [3.199, 3.199, 18.572], "face": "(01-12)", "cells_in_the_ending": 1, "outer_planes_before_relaxing": "O, AgSc at 0.6 Å, O at 1.2 Å, O at 2.7 Å", "on_the_relaxed_bare_face": "each element's outermost atom lies at a depth of 0.0 Å for O, 0.6 Å for Sc and 0.6 Å for Ag", "note": "The lattice lengths are the unstrained crystal's, and the bare levels the strained film's.", "hse06_gap_eV": 3.52, "r2scan_rvv10_gap_without_spin_orbit_coupling_eV": 2.52, "spin_orbit_coupling_included": true, "bare_ionisation_energy_eV": 6.17, "bare_electron_affinity_eV": 2.64}, "fit": "5 cells of AgScO₂(01-12) on 2 of Ag₂ZnSiS₄(010), with [01-1-1] along [100], in 100.6 Å² and 236 atoms; the film is strained by −0.7% and −1.9% in the plane and +1.2% along its normal", "values": {"valence_offset_eV": -0.48, "conduction_offset_eV": 0.06, "work_of_separation_J_per_m2": 0.86, "shortest_distance_across_A": 1.97, "interface_dipole_eV": -1.0, "alignment": "between types I and II, as the two conduction edges are nearly level"}, "standard_errors": {}, "definitions": {"valence_offset_eV": "The film's valence edge less the substrate's.", "conduction_offset_eV": "The film's conduction edge less the substrate's.", "work_of_separation_J_per_m2": "The energy to part the interface into two relaxed slabs, with the film still strained.", "shortest_distance_across_A": "The shortest distance between an atom of the substrate and one of the film.", "interface_dipole_eV": "How far joining raises the film's levels against the substrate's, from where a common vacuum level puts them."}, "search": ["the learned potential PET-MAD, with D3's dispersion, relaxed 32 placings, and has a work of separation of 0.89 J/m² for this one", "Ag₂ZnSiS₄ ends, before relaxing and in one cell of its face, in AgZnS₂, SiS at 1.0 Å, AgS at 1.3 Å", "AgScO₂ ends, before relaxing and in one cell of its face, in O, AgSc at 0.6 Å, O at 1.2 Å, O at 2.7 Å"], "other_endings": [], "bonding": "shortest distance across 1.97 Å (O–Zn, the film's atom first); contacts within 1.17 times their covalent radii and 0.7 Å of both atoms' shortest: O–Zn 2.0 per nm² at 1.97–2.01 Å, O–Ag 1.0 per nm² at 2.42 Å, Sc–S 4.0 per nm² at 2.79–2.94 Å, Sc–Ag 1.0 per nm² at 3.18 Å", "structure": {"cell_A": [[6.402, 0.0, 0.0], [-0.13, 15.715, 0.0], [0.0, 0.0, 50.4]], "symbols": "S Ag S Zn S Si Ag S S Ag Si S Zn S Ag S S Ag S Zn S Si Ag S S Ag Si S Zn S Ag S S Ag S Zn S Si Ag S S Ag Si S Zn S Ag S S Ag S Zn S Si Ag S S Ag Si S Zn S Ag S S Ag S Zn S Si Ag S S Ag Si S Zn S Ag S S Ag S Zn S Si Ag S S Ag Si S Zn S Ag S O Ag Sc O O Ag Sc O O Ag Sc O O Ag Sc O O Ag Sc O O Ag Sc O O Ag Sc O O Ag Sc O O Ag Sc O O Ag Sc O O Ag Sc O O Ag Sc O O Ag Sc O O Ag Sc O O Ag Sc O O Ag Sc O O Ag Sc O O Ag Sc O O Ag Sc O O Ag Sc O O Ag Sc O O Ag Sc O O Ag Sc O O Ag Sc O O Ag Sc O O Ag Sc O O Ag Sc O O Ag Sc O O Ag Sc O O Ag Sc O O Ag Sc O O Ag Sc O O Ag Sc O O Ag Sc O O Ag Sc O", "substrate_atoms": 96, "positions_from_the_learned_potential_A": [[3.69, 6.22, 6.82], [5.93, 5.83, 7.7], [4.04, 1.84, 7.15], [6.16, 1.88, 7.89], [1.08, 0.06, 7.75], [3.24, 0.03, 7.96], [3.35, 4.12, 8.18], [0.75, 3.83, 8.52], [3.79, 7.84, 10.05], [-0.06, 7.83, 10.1], [0.01, 3.99, 10.53], [4.28, 4.07, 10.6], [3.19, 5.99, 11.3], [0.85, 5.76, 11.35], [3.09, 1.98, 11.36], [0.6, 2.17, 11.5], [3.78, 6.13, 13.57], [6.26, 5.9, 13.71], [4.05, 1.79, 13.73], [6.38, 2.03, 13.75], [1.09, 0.14, 14.5], [3.22, 0.04, 14.6], [3.17, 3.93, 14.8], [0.65, 3.87, 14.97], [3.82, 7.8, 16.62], [-0.06, 7.86, 16.8], [-0.02, 3.97, 17.0], [4.26, 4.07, 17.1], [3.14, 5.96, 17.85], [0.82, 5.72, 17.87], [3.09, 1.98, 17.89], [0.61, 2.2, 18.02], [3.76, 6.08, 20.11], [6.26, 6.02, 20.23], [4.08, 1.75, 20.28], [-0.01, 2.08, 20.28], [1.11, 0.15, 20.87], [3.08, 15.71, 21.14], [3.15, 3.84, 21.36], [0.64, 3.93, 21.48], [4.01, 7.8, 23.14], [0.23, 7.99, 23.67], [0.0, 3.9, 23.52], [4.29, 4.12, 23.62], [3.22, 6.02, 24.38], [0.85, 5.61, 24.47], [3.01, 2.04, 24.11], [0.48, 2.09, 24.48], [3.63, 14.08, 6.82], [5.87, 13.69, 7.7], [3.98, 9.7, 7.15], [6.09, 9.74, 7.89], [1.02, 7.92, 7.75], [3.17, 7.89, 7.96], [3.29, 11.98, 8.18], [0.68, 11.69, 8.52], [3.72, 15.7, 10.05], [-0.13, 15.69, 10.1], [-0.06, 11.84, 10.53], [4.21, 11.93, 10.6], [3.13, 13.85, 11.3], [0.79, 13.62, 11.35], [3.02, 9.84, 11.36], [0.53, 10.03, 11.5], [3.71, 13.99, 13.57], [6.2, 13.76, 13.71], [3.99, 9.65, 13.73], [6.31, 9.88, 13.75], [1.03, 8.0, 14.5], [3.15, 7.89, 14.6], [3.1, 11.79, 14.8], [0.58, 11.73, 14.97], [3.75, 15.66, 16.62], [-0.13, 15.72, 16.8], [-0.08, 11.82, 17.0], [4.19, 11.93, 17.1], [3.08, 13.81, 17.85], [0.76, 13.58, 17.87], [3.03, 9.83, 17.89], [0.54, 10.06, 18.02], [3.7, 13.97, 20.08], [6.17, 13.78, 20.24], [4.05, 9.58, 20.21], [-0.03, 9.86, 20.3], [1.07, 8.01, 21.19], [3.21, 7.86, 21.15], [3.08, 11.72, 21.15], [0.58, 11.76, 21.46], [3.64, 15.56, 23.19], [6.28, 0.07, 23.05], [6.27, 11.93, 23.47], [4.15, 11.88, 23.44], [2.96, 13.61, 24.37], [0.59, 13.76, 24.3], [2.89, 9.77, 24.1], [0.48, 10.32, 24.69], [2.24, 12.76, 43.58], [0.29, 12.77, 42.94], [3.3, 11.2, 42.93], [4.68, 12.78, 42.45], [3.04, 11.2, 40.92], [1.08, 11.2, 40.3], [4.3, 12.78, 40.37], [5.51, 11.22, 39.72], [3.77, 12.77, 38.3], [1.81, 12.79, 37.68], [5.03, 11.22, 37.68], [6.25, 12.82, 37.07], [4.57, 11.19, 35.61], [2.61, 11.22, 34.99], [5.8, 12.79, 35.0], [0.64, 11.25, 34.38], [5.37, 9.62, 32.93], [3.38, 12.79, 32.31], [0.19, 11.22, 32.31], [1.42, 12.82, 31.7], [6.13, 11.2, 30.26], [4.16, 11.25, 29.65], [0.9, 12.81, 29.63], [2.2, 11.28, 29.01], [0.62, 9.59, 27.61], [5.02, 9.66, 27.08], [1.8, 11.23, 26.97], [2.86, 12.92, 26.25], [2.34, 0.19, 43.58], [0.39, 0.2, 42.94], [3.28, 14.34, 42.93], [4.78, 0.21, 42.45], [3.01, 14.34, 40.92], [1.05, 14.35, 40.3], [4.41, 0.21, 40.37], [5.48, 14.36, 39.72], [3.88, 0.19, 38.3], [1.92, 0.22, 37.68], [5.0, 14.36, 37.68], [6.35, 0.25, 37.07], [4.55, 14.34, 35.61], [2.58, 14.36, 34.99], [5.9, 0.22, 35.0], [0.62, 14.39, 34.38], [5.34, 12.77, 32.93], [3.49, 0.22, 32.31], [0.17, 14.36, 32.31], [1.52, 0.25, 31.7], [6.04, 14.35, 30.27], [4.07, 14.38, 29.63], [0.95, 0.24, 29.62], [2.09, 14.4, 28.97], [0.43, 12.72, 27.58], [4.82, 12.81, 27.01], [1.57, 14.4, 26.99], [2.83, 0.22, 26.3], [2.32, 3.33, 43.58], [0.36, 3.34, 42.94], [3.38, 1.77, 42.93], [4.75, 3.35, 42.45], [3.11, 1.77, 40.92], [1.15, 1.77, 40.3], [4.38, 3.35, 40.37], [5.59, 1.79, 39.72], [3.85, 3.34, 38.3], [1.89, 3.36, 37.68], [5.1, 1.79, 37.68], [6.33, 3.39, 37.07], [4.65, 1.76, 35.61], [2.69, 1.79, 34.99], [5.88, 3.36, 35.0], [0.72, 1.82, 34.38], [5.45, 0.19, 32.93], [3.46, 3.36, 32.31], [0.27, 1.79, 32.31], [1.49, 3.39, 31.7], [6.14, 1.8, 30.27], [4.16, 1.79, 29.64], [0.97, 3.37, 29.63], [2.18, 1.79, 28.99], [0.41, 0.22, 27.57], [4.8, 0.24, 26.96], [1.73, 1.81, 26.95], [2.91, 3.36, 26.44], [2.29, 6.48, 43.58], [0.34, 6.49, 42.94], [3.35, 4.91, 42.93], [4.73, 6.5, 42.45], [3.09, 4.91, 40.92], [1.13, 4.92, 40.3], [4.36, 6.49, 40.37], [5.56, 4.93, 39.72], [3.83, 6.48, 38.3], [1.86, 6.51, 37.68], [5.08, 4.93, 37.68], [6.3, 6.53, 37.07], [4.62, 4.91, 35.61], [2.66, 4.93, 34.99], [5.85, 6.51, 35.0], [0.7, 4.96, 34.38], [5.42, 3.34, 32.93], [3.43, 6.51, 32.31], [0.25, 4.93, 32.31], [1.47, 6.53, 31.7], [6.16, 4.95, 30.27], [4.19, 4.93, 29.66], [0.98, 6.51, 29.65], [2.23, 4.95, 29.02], [0.48, 3.43, 27.6], [4.89, 3.38, 27.03], [1.8, 4.92, 27.01], [3.06, 6.5, 26.28], [2.27, 9.62, 43.58], [0.31, 9.63, 42.94], [3.33, 8.06, 42.93], [4.7, 9.64, 42.45], [3.06, 8.05, 40.92], [1.1, 8.06, 40.3], [4.33, 9.64, 40.37], [5.54, 8.07, 39.72], [3.8, 9.62, 38.3], [1.84, 9.65, 37.68], [5.05, 8.08, 37.68], [6.27, 9.68, 37.07], [4.6, 8.05, 35.61], [2.64, 8.08, 34.99], [5.82, 9.65, 35.0], [0.67, 8.1, 34.38], [5.4, 6.48, 32.93], [3.41, 9.65, 32.31], [0.22, 8.08, 32.31], [1.44, 9.68, 31.7], [6.19, 8.09, 30.26], [4.24, 8.09, 29.7], [1.0, 9.68, 29.66], [2.29, 8.08, 29.1], [0.61, 6.59, 27.59], [5.01, 6.55, 27.05], [1.99, 8.1, 27.13], [3.05, 9.69, 26.49]], "relaxed_positions_A": [[3.69, 6.22, 6.82], [5.93, 5.83, 7.7], [4.04, 1.84, 7.15], [6.16, 1.88, 7.89], [1.08, 0.06, 7.75], [3.24, 0.03, 7.96], [3.35, 4.12, 8.18], [0.75, 3.83, 8.52], [3.79, 7.84, 10.05], [-0.06, 7.83, 10.1], [0.01, 3.99, 10.53], [4.28, 4.07, 10.6], [3.19, 5.99, 11.3], [0.85, 5.76, 11.35], [3.09, 1.98, 11.36], [0.6, 2.17, 11.5], [3.78, 6.13, 13.57], [6.26, 5.9, 13.71], [4.05, 1.79, 13.73], [6.38, 2.03, 13.75], [1.09, 0.14, 14.5], [3.22, 0.04, 14.6], [3.17, 3.93, 14.8], [0.65, 3.87, 14.97], [3.82, 7.8, 16.62], [-0.06, 7.86, 16.8], [-0.02, 3.97, 17.0], [4.26, 4.07, 17.1], [3.14, 5.96, 17.85], [0.82, 5.72, 17.87], [3.09, 1.98, 17.89], [0.61, 2.2, 18.02], [3.77, 6.08, 20.11], [6.26, 6.01, 20.22], [4.05, 1.76, 20.29], [-0.03, 2.07, 20.28], [1.08, 0.14, 20.91], [3.06, 15.71, 21.14], [3.14, 3.87, 21.36], [0.62, 3.92, 21.47], [3.98, 7.78, 23.13], [0.18, 7.98, 23.65], [-0.02, 3.91, 23.51], [4.26, 4.12, 23.64], [3.18, 6.02, 24.38], [0.82, 5.63, 24.48], [2.98, 2.04, 24.04], [0.48, 2.11, 24.5], [3.63, 14.08, 6.82], [5.87, 13.69, 7.7], [3.98, 9.7, 7.15], [6.09, 9.74, 7.89], [1.02, 7.92, 7.75], [3.17, 7.89, 7.96], [3.29, 11.98, 8.18], [0.68, 11.69, 8.52], [3.72, 15.7, 10.05], [-0.13, 15.69, 10.1], [-0.06, 11.84, 10.53], [4.21, 11.93, 10.6], [3.13, 13.85, 11.3], [0.79, 13.62, 11.35], [3.02, 9.84, 11.36], [0.53, 10.03, 11.5], [3.71, 13.99, 13.57], [6.2, 13.76, 13.71], [3.99, 9.65, 13.73], [6.31, 9.88, 13.75], [1.03, 8.0, 14.5], [3.15, 7.89, 14.6], [3.1, 11.79, 14.8], [0.58, 11.73, 14.97], [3.75, 15.66, 16.62], [-0.13, 15.72, 16.8], [-0.08, 11.82, 17.0], [4.19, 11.93, 17.1], [3.08, 13.81, 17.85], [0.76, 13.58, 17.87], [3.03, 9.83, 17.89], [0.54, 10.06, 18.02], [3.7, 13.97, 20.08], [6.16, 13.76, 20.22], [4.03, 9.59, 20.22], [-0.05, 9.86, 20.29], [1.06, 8.01, 21.18], [3.19, 7.86, 21.14], [3.07, 11.73, 21.17], [0.57, 11.76, 21.47], [3.64, 15.55, 23.19], [6.27, 0.08, 23.11], [6.26, 11.91, 23.48], [4.14, 11.86, 23.47], [2.95, 13.6, 24.38], [0.58, 13.74, 24.32], [2.86, 9.75, 24.09], [0.47, 10.3, 24.69], [2.28, 12.77, 43.59], [0.32, 12.78, 42.96], [3.34, 11.2, 42.95], [4.71, 12.79, 42.47], [3.07, 11.2, 40.94], [1.11, 11.21, 40.31], [4.34, 12.78, 40.39], [5.54, 11.22, 39.74], [3.81, 12.77, 38.32], [1.85, 12.8, 37.7], [5.06, 11.22, 37.7], [6.28, 12.82, 37.09], [4.61, 11.2, 35.63], [2.64, 11.22, 35.01], [5.83, 12.8, 35.02], [0.68, 11.25, 34.4], [5.4, 9.63, 32.94], [3.42, 12.8, 32.33], [0.23, 11.22, 32.33], [1.45, 12.82, 31.72], [6.14, 11.21, 30.28], [4.18, 11.25, 29.65], [0.91, 12.81, 29.64], [2.22, 11.29, 29.02], [0.62, 9.6, 27.63], [5.02, 9.66, 27.09], [1.81, 11.24, 26.99], [2.87, 12.93, 26.27], [2.38, 0.19, 43.59], [0.43, 0.2, 42.96], [3.31, 14.35, 42.95], [4.81, 0.21, 42.47], [3.04, 14.34, 40.94], [1.09, 14.35, 40.31], [4.44, 0.21, 40.39], [5.52, 14.36, 39.74], [3.91, 0.2, 38.32], [1.95, 0.22, 37.7], [5.03, 14.37, 37.7], [6.39, 0.25, 37.09], [4.58, 14.34, 35.63], [2.62, 14.37, 35.01], [5.94, 0.22, 35.02], [0.65, 14.39, 34.4], [5.38, 12.77, 32.94], [3.52, 0.22, 32.33], [0.2, 14.37, 32.33], [1.55, 0.25, 31.72], [6.06, 14.36, 30.29], [4.09, 14.39, 29.63], [0.96, 0.24, 29.64], [2.1, 14.41, 28.99], [0.43, 12.73, 27.6], [4.83, 12.82, 27.02], [1.58, 14.41, 27.0], [2.84, 0.22, 26.32], [2.35, 3.34, 43.59], [0.4, 3.35, 42.96], [3.41, 1.78, 42.95], [4.79, 3.36, 42.47], [3.15, 1.77, 40.94], [1.19, 1.78, 40.31], [4.42, 3.35, 40.39], [5.62, 1.79, 39.74], [3.89, 3.34, 38.32], [1.92, 3.37, 37.7], [5.14, 1.8, 37.7], [6.36, 3.39, 37.09], [4.68, 1.77, 35.63], [2.72, 1.8, 35.01], [5.91, 3.37, 35.02], [0.76, 1.82, 34.4], [5.48, 0.2, 32.94], [3.49, 3.37, 32.33], [0.31, 1.8, 32.33], [1.53, 3.39, 31.72], [6.16, 1.81, 30.29], [4.19, 1.8, 29.64], [0.99, 3.37, 29.65], [2.21, 1.79, 29.0], [0.41, 0.23, 27.59], [4.81, 0.24, 26.98], [1.75, 1.82, 26.97], [2.92, 3.37, 26.47], [2.33, 6.48, 43.59], [0.37, 6.49, 42.96], [3.39, 4.92, 42.95], [4.76, 6.5, 42.47], [3.12, 4.91, 40.94], [1.16, 4.92, 40.31], [4.39, 6.5, 40.39], [5.6, 4.94, 39.74], [3.86, 6.48, 38.32], [1.9, 6.51, 37.7], [5.11, 4.94, 37.7], [6.33, 6.54, 37.09], [4.66, 4.91, 35.63], [2.7, 4.94, 35.01], [5.88, 6.51, 35.02], [0.73, 4.97, 34.4], [5.46, 3.34, 32.94], [3.47, 6.51, 32.33], [0.28, 4.94, 32.33], [1.5, 6.54, 31.72], [6.18, 4.95, 30.29], [4.22, 4.94, 29.66], [1.0, 6.51, 29.66], [2.25, 4.95, 29.03], [0.48, 3.44, 27.62], [4.89, 3.39, 27.05], [1.8, 4.93, 27.02], [3.06, 6.51, 26.28], [2.3, 9.62, 43.59], [0.35, 9.63, 42.96], [3.36, 8.06, 42.95], [4.74, 9.64, 42.47], [3.1, 8.06, 40.94], [1.14, 8.06, 40.31], [4.36, 9.64, 40.39], [5.57, 8.08, 39.74], [3.83, 9.63, 38.32], [1.87, 9.65, 37.7], [5.09, 8.08, 37.7], [6.31, 9.68, 37.09], [4.63, 8.06, 35.63], [2.67, 8.08, 35.01], [5.86, 9.65, 35.02], [0.7, 8.11, 34.4], [5.43, 6.48, 32.94], [3.44, 9.65, 32.33], [0.25, 8.08, 32.33], [1.48, 9.68, 31.72], [6.21, 8.1, 30.28], [4.26, 8.09, 29.7], [1.01, 9.68, 29.67], [2.3, 8.09, 29.11], [0.61, 6.59, 27.61], [5.01, 6.56, 27.05], [1.99, 8.11, 27.13], [3.06, 9.71, 26.51]], "largest_force_eV_per_A": 0.033}, "run_times": ["structure search with the learned potential PET-MAD and D3 (236 atoms): 451 s on 16 vCPUs (AMD EPYC).", "r²SCAN+rVV10 potentials and edges of a bulk crystal in our DFT code, 2 runs (4 to 16 atoms): 5 to 14 s each on 16 vCPUs (AMD EPYC).", "HSE06 band edges of a bulk crystal in our DFT code, 2 runs (4 to 16 atoms): 9 s each on 16 vCPUs (AMD EPYC).", "r²SCAN+rVV10 relaxation of a slab in our DFT code, 3 runs (96 to 236 atoms): 176 to 1,337 s each on 16 vCPUs (Intel Xeon).", "r²SCAN+rVV10 single point of a slab in our DFT code, 3 runs (96 to 236 atoms): 110 to 1,088 s each on 16 vCPUs (Intel Xeon)."]}